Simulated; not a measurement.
{"formula": "RaCaGe", "space_group": "P4/nmm", "property": "Bader charges", "method": {"name": "r²SCAN, with Bader's analysis of the density", "program": "our DFT code", "known_error": "In our tests on over 100 crystals, our DFT code's and VASP's mean charges of an element differed by 0.01 e in the median, and by about 0.3 e at most, in perchlorates, where our DFT code's match a calculation with all the electrons."}, "notes": ["A Bader charge is not an oxidation state: in a salt it's usually smaller, and in an alloy it also counts how the atoms share the space.", "Our own script averages the atoms' charges, and gives any maximum of the density on a bond between two like atoms of a non-metal or metalloid to those atoms.", "The values leave out spin–orbit coupling.", "The remaining notes are on the crystal's structure and ground state.", "Nearly all the compounds of Ra from which the hull is built are copies of like elements' compounds, so a missing competing phase is likelier than usual."], "caution": "The crystal's structure or ground state is in some doubt; see the notes after the results.", "values": {"mean_charges_e": {"Ra": 1.14, "Ca": 1.29, "Ge": -2.43}, "mean_basin_volumes_Å3": {"Ra": 38.5, "Ca": 16.3, "Ge": 52.3}}, "structure": {"origin_choice": 2, "cell": {"a": 5.139, "c": 8.11}, "sites": [["Ra", "2c", 0.25, 0.25, 0.3617], ["Ca", "2a", 0.75, 0.25, 0], ["Ge", "2c", 0.25, 0.25, 0.7884]], "relaxed_in": "r²SCAN", "starting_structure": "a guess, made by putting other elements into another crystal's structure, with its cell estimated from like compounds, by learned potentials and a fit to DFT's volumes"}, "ground_state": {"method": "r²SCAN", "program": "our DFT code", "energy_above_hull_meV_per_atom": 0, "magnetic_order": "none"}, "notes_on_the_results": {"notes": ["The remaining notes are on the crystal's structure and ground state.", "An estimate puts this formula's other structure higher. It rests on a stored DFT result in our DFT code's r²SCAN+rVV10, shifted by a fit to the scale of our DFT code's r²SCAN. Only the shift depends on a structure that a learned potential relaxed.", "In r²SCAN, a gap as narrow as this crystal's is often half the real one, or less."]}, "run_times": {"this_property": ["Our DFT code, r²SCAN single point with Bader charges (6 atoms, 192 k-points): 29 s on 4 vCPUs (Intel Xeon)."]}}